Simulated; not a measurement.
{"formula": "Ba5Si3F", "space_group": "I4/mcm", "property": "orbital make-up of the electronic states", "method": {"name": "r²SCAN, with Löwdin's projections of the states", "program": "our DFT code", "known_error": "In our tests on 61 crystals, our DFT code and VASP agreed within 0.05 eV on a centre and 1 point on a share nine times in ten, but another choice of orbitals often changes a share by 10 to 60% of itself, and typically moves a centre by 0.1 eV, or by 0.3 for an early metal's d and 0.7 for a metal's p."}, "notes": ["Our DFT code projects the states on free atoms' orbitals, made orthogonal by Löwdin's method, and our own script averages over energy, so counts and shares are approximate.", "A shell's centre is the mean energy of the middle 80% of its filled states, over all its element's atoms, and its marks are the means around their 10% and 90% points. Its count includes its share of the bonds, so a formally empty shell has one too.", "What a shell has below the lowest energy that is counted, as in the 2s bands of N, O and F, is left out, so its count can be short.", "Energies are from the Fermi level, and states are counted down to −12 eV, or −17 for Ba 5p. A shell may have gaps between its marks, so its centre is a mean and needn't be a level. Weight in a distant band can pull a mark far out, and the centre too.", "Densities of states are of both spins, and are converged to about 5%, except beside narrow peaks and in dips. Those at the Fermi level are averaged over about 0.1 eV, so beside a steep edge they take in its tail.", "The rest of the states lies in shells that aren't named, such as most elements' outer s, or in no orbital, as between the atoms. Most metals' empty p shells aren't projected on, so their neighbours' counts and shares take in part of that weight.", "The empty d shell of Ba is projected on for the shares, and not for the counts.", "The d shell of Ba is wide enough to take in part of the neighbours' states, so its weight at the Fermi level can be too high.", "These states are calculated without spin–orbit coupling, which would split Ba 5p."], "values": {"filled_shells": {"Ba 5p": {"electrons_per_atom": 6.0, "centre_eV": -13.85, "lower_mark_eV": -14.4, "upper_mark_eV": -13.5}, "Si 3p": {"electrons_per_atom": 3.9, "centre_eV": -1.07, "lower_mark_eV": -2.5, "upper_mark_eV": -0.2}, "F 2p": {"electrons_per_atom": 5.7, "centre_eV": -6.62, "lower_mark_eV": -6.7, "upper_mark_eV": -6.6}}, "states_at_the_fermi_level_per_eV_per_atom": 0.63, "mean_states_per_eV_per_atom_in_ranges_from_the_fermi_level": {"−1.5 to 0 eV": 0.75, "−0.3 to 0 eV": 0.99, "0 to 0.3 eV": 0.27, "0 to 1.5 eV": 0.44}, "shares_at_the_fermi_level_percent": {"Si 3p": 58, "Ba 5d": 33, "the rest": 9}, "states_at_the_fermi_level_per_eV_per_atom_of_its_element": {"Ba 5d": 0.37, "Si 3p": 1.09, "F 2p": 0.016}}, "structure": {"cell": {"a": 8.478, "c": 16.565}, "sites": [["Ba", "4c", 0, 0, 0], ["Ba", "16l", 0.1719, 0.6719, 0.1498], ["Si", "4a", 0, 0, 0.25], ["Si", "8h", 0.4004, 0.9004, 0], ["F", "4b", 0, 0.5, 0.25]], "relaxed_in": "r²SCAN", "starting_structure": "a guess, made by putting other elements into a known structure and scaling its cell"}, "ground_state": {"method": "r²SCAN", "program": "our DFT code", "energy_above_hull_meV_per_atom": 19, "magnetic_order": "none"}, "notes_on_the_results": {"notes": ["Within 1.5 eV of the Fermi level the density of states, per eV and atom and averaged over about 0.1 eV, is highest (1.19) at +1.35 eV. Within 1.5 eV of the Fermi level it is lowest (0.016) at +0.70 eV."]}, "run_times": {"this_property": ["Our DFT code, r²SCAN single point with density of states, 2 runs (18 atoms, 5×5×5 k-mesh, 9×9×9 k-mesh for the density of states): 44 to 50 s each on 16 vCPUs (AMD EPYC).", "Of these, the runs added for the analysis of the shells (methods run: r²SCAN) used 13 vCPU-minutes.", "Of these, the runs added for the analysis of the Fermi level (methods run: r²SCAN) used 12 vCPU-minutes.", "A calculation may also rest on runs that weren't added for it."]}}